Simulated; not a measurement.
{"material": "amorphous Si₃₆Mg₃₄Y₂₂Ti₈ oxynitride with 31% N", "family": "silicate, aluminate and oxynitride glasses", "design": {"Al": 0, "Mg": 34, "Sr": 0, "La": 0, "Y": 22, "Sc": 0, "Ta": 0, "Ti": 8, "nitrogen": 31}, "nominal_atomic_percent": {"Si": 15.37, "Mg": 14.52, "Y": 9.39, "Ti": 3.42, "O": 39.54, "N": 17.76}, "method": "One small cell of this glass, which a learned potential quenched from the melt. r²SCAN in the DFT code relaxed the atoms without spin, in a cell whose volume the potential had set, and HSE06 was run on the result. A gap lies between a cell's highest filled and lowest empty levels at Γ, so tail and defect states count. The formation energy is from the elements' crystals and O₂ and N₂ molecules, with no correction. The quench is many orders of magnitude faster than any real melt's, and the glass has no hydrogen or pores, so a deposited film may be denser or lighter. This composition may crystallise, unmix or lose nitrogen when it is really melted.", "check_against_measurements": "None of these values has been checked against measurements.", "atoms_in_the_cell": {"Mg": 11, "N": 14, "O": 32, "Si": 12, "Ti": 3, "Y": 8}, "shows_crystalline_order": false, "formation_energy_ev_per_atom": -2.555, "r2scan_gap_ev": 2.241, "hse06_gap_ev": 3.325, "relaxation": {"converged": true, "steps": 7, "energy_change_ev": -0.148, "largest_force_left_ev_per_angstrom": 0.042}, "structure_from_the_learned_potential": {"cubic_cell_side_angstrom": 10.0, "positions_angstrom": {"Mg": [[2.198, 8.801, 6.738], [7.446, 5.488, 3.503], [5.788, 7.396, 1.452], [1.789, 8.482, 3.357], [3.292, 6.072, 1.84], [8.109, 6.272, 9.927], [7.983, 2.84, 1.434], [7.009, 2.149, 4.485], [4.687, 2.882, 1.917], [6.897, 8.26, 6.038], [9.857, 0.262, 5.543]], "N": [[4.155, 2.844, 3.903], [9.93, 2.757, 8.419], [1.43, 1.043, 6.8], [1.347, 2.216, 4.196], [5.121, 5.275, 5.337], [0.662, 4.792, 6.708], [9.037, 2.265, 5.432], [2.401, 1.662, 9.28], [5.38, 0.801, 1.341], [3.262, 0.04, 3.493], [6.247, 3.202, 0.407], [8.241, 9.593, 6.873], [0.03, 4.93, 3.832], [3.078, 3.69, 6.429]], "O": [[3.964, 7.596, 0.759], [7.73, 6.417, 5.435], [7.618, 3.558, 3.283], [0.038, 0.104, 8.944], [9.908, 2.881, 1.713], [7.062, 8.74, 1.976], [5.659, 1.232, 8.52], [2.823, 6.613, 6.629], [5.62, 6.228, 2.97], [6.18, 7.091, 7.439], [2.773, 2.087, 1.842], [6.203, 6.0, 0.148], [7.88, 1.037, 2.638], [5.948, 0.284, 4.079], [1.324, 5.771, 1.447], [5.778, 2.792, 6.061], [4.076, 9.921, 6.142], [0.076, 7.449, 3.16], [3.152, 6.755, 3.674], [7.967, 4.345, 7.498], [1.226, 8.948, 1.259], [8.676, 8.139, 9.514], [7.801, 1.156, 9.926], [8.547, 5.898, 1.782], [4.036, 4.515, 0.813], [2.786, 8.615, 8.659], [1.003, 8.722, 5.158], [0.27, 7.82, 7.564], [5.114, 8.061, 4.803], [5.207, 4.736, 8.253], [2.424, 5.377, 8.77], [9.677, 5.403, 9.209]], "Si": [[4.484, 3.656, 5.351], [6.49, 0.175, 2.478], [0.983, 1.388, 8.409], [6.196, 1.526, 0.019], [9.582, 4.363, 7.969], [0.025, 5.971, 2.491], [2.844, 1.777, 3.477], [5.436, 4.565, 9.871], [2.327, 5.12, 7.113], [4.654, 6.539, 4.265], [4.463, 9.624, 4.606], [9.163, 8.909, 8.101]], "Ti": [[0.969, 2.731, 5.98], [6.521, 5.446, 6.722], [9.635, 3.145, 3.598]], "Y": [[9.111, 9.681, 1.145], [3.791, 1.679, 7.439], [1.638, 3.507, 0.434], [3.126, 9.937, 0.702], [0.036, 6.714, 5.4], [1.191, 7.249, 9.584], [7.764, 1.879, 7.519], [4.264, 6.988, 8.531]]}}, "structure_relaxed_by_dft": {"cubic_cell_side_angstrom": 10.0, "positions_angstrom": {"Mg": [[2.169, 8.841, 6.735], [7.452, 5.482, 3.505], [5.783, 7.393, 1.467], [1.778, 8.494, 3.36], [3.297, 6.078, 1.82], [8.116, 6.243, 9.942], [8.018, 2.852, 1.417], [7.015, 2.191, 4.47], [4.696, 2.904, 1.935], [6.916, 8.226, 5.996], [9.849, 0.247, 5.554]], "N": [[4.203, 2.812, 3.94], [9.879, 2.742, 8.446], [1.415, 1.037, 6.823], [1.364, 2.214, 4.213], [5.118, 5.287, 5.335], [0.667, 4.74, 6.722], [9.015, 2.263, 5.443], [2.365, 1.649, 9.299], [5.394, 0.823, 1.351], [3.259, 0.041, 3.47], [6.274, 3.224, 0.416], [8.212, 9.597, 6.873], [0.062, 4.913, 3.821], [3.099, 3.665, 6.446]], "O": [[3.964, 7.616, 0.753], [7.746, 6.402, 5.416], [7.651, 3.558, 3.264], [0.029, 0.069, 8.949], [9.934, 2.857, 1.717], [7.049, 8.737, 2.003], [5.634, 1.273, 8.541], [2.775, 6.584, 6.592], [5.613, 6.205, 2.971], [6.154, 7.068, 7.389], [2.788, 2.124, 1.866], [6.199, 6.031, 0.135], [7.908, 1.024, 2.64], [5.955, 0.304, 4.08], [1.333, 5.779, 1.434], [5.835, 2.839, 6.071], [4.076, 9.922, 6.127], [0.096, 7.428, 3.184], [3.148, 6.76, 3.645], [7.962, 4.377, 7.52], [1.219, 8.966, 1.279], [8.654, 8.123, 9.515], [7.803, 1.171, 9.936], [8.571, 5.887, 1.786], [4.052, 4.528, 0.8], [2.768, 8.602, 8.641], [0.999, 8.719, 5.157], [0.242, 7.813, 7.557], [5.118, 8.067, 4.772], [5.208, 4.736, 8.252], [2.439, 5.384, 8.764], [9.694, 5.391, 9.224]], "Si": [[4.495, 3.659, 5.376], [6.503, 0.189, 2.48], [0.943, 1.384, 8.425], [6.204, 1.544, 0.027], [9.573, 4.357, 7.977], [0.049, 5.965, 2.492], [2.859, 1.794, 3.494], [5.455, 4.577, 9.865], [2.323, 5.085, 7.104], [4.639, 6.546, 4.249], [4.463, 9.635, 4.587], [9.131, 8.896, 8.092]], "Ti": [[0.909, 2.694, 5.977], [6.503, 5.434, 6.7], [9.661, 3.154, 3.582]], "Y": [[9.096, 9.68, 1.13], [3.745, 1.668, 7.453], [1.647, 3.514, 0.444], [3.122, 9.956, 0.749], [0.109, 6.681, 5.412], [1.181, 7.254, 9.556], [7.742, 1.938, 7.482], [4.237, 6.965, 8.523]]}}, "run_times": ["a learned potential's quench at 7 K/ps in LAMMPS, 4 melts to a run, 4 runs (398 to 401 atoms): 2,992 to 3,044 s each on 4 vCPUs (Intel Xeon).", "a learned potential's quench of 6 small cells in LAMMPS (80 atoms): 176 s on 4 vCPUs (Intel Xeon).", "r²SCAN relaxation, 6 runs (79 to 82 atoms): 38 to 377 s each on 16 vCPUs (AMD EPYC, Intel Xeon).", "r²SCAN single point, 6 runs (79 to 82 atoms): 7 to 18 s each on 16 vCPUs (AMD EPYC, Intel Xeon).", "HSE06 single point, 6 runs (79 to 82 atoms): 15 to 32 s each on 16 vCPUs (AMD EPYC, Intel Xeon)."]}